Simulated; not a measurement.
{"material": "amorphous Si₄₁Al₃₁Y₂₈ oxide", "family": "silicate, aluminate and oxynitride glasses", "design": {"Al": 31, "Mg": 0, "Sr": 0, "La": 0, "Y": 28, "Sc": 0, "Ta": 0, "Ti": 0, "nitrogen": 0}, "nominal_atomic_percent": {"Si": 15.16, "Al": 11.46, "Y": 10.35, "O": 63.03}, "method": "One small cell of this glass, which a learned potential quenched from the melt. r²SCAN in the DFT code relaxed the atoms without spin, in a cell whose volume the potential had set, and HSE06 was run on the result. A gap lies between a cell's highest filled and lowest empty levels at Γ, so tail and defect states count. The formation energy is from the elements' crystals and O₂ and N₂ molecules, with no correction. The quench is many orders of magnitude faster than any real melt's, and the glass has no hydrogen or pores, so a deposited film may be denser or lighter. This composition may crystallise or unmix when it is really melted.", "check_against_measurements": "None of these values has been checked against measurements.", "atoms_in_the_cell": {"Al": 9, "O": 51, "Si": 12, "Y": 9}, "shows_crystalline_order": false, "formation_energy_ev_per_atom": -3.245, "r2scan_gap_ev": 4.435, "hse06_gap_ev": 5.518, "relaxation": {"converged": true, "steps": 6, "energy_change_ev": -0.069, "largest_force_left_ev_per_angstrom": 0.025}, "structure_from_the_learned_potential": {"cubic_cell_side_angstrom": 10.286, "positions_angstrom": {"Al": [[1.837, 4.684, 2.036], [0.549, 2.926, 0.642], [1.529, 9.743, 3.595], [5.809, 1.304, 6.228], [8.323, 4.66, 7.996], [9.205, 4.213, 4.924], [0.777, 8.895, 0.534], [7.582, 9.914, 3.064], [0.956, 10.166, 8.301]], "O": [[4.92, 6.585, 6.705], [8.209, 9.797, 1.435], [3.879, 8.184, 4.475], [1.095, 8.858, 7.099], [1.323, 3.243, 9.364], [9.671, 5.507, 9.026], [2.205, 1.122, 8.19], [9.96, 9.871, 9.773], [6.951, 7.43, 9.671], [0.341, 0.465, 4.511], [9.46, 1.89, 0.643], [7.012, 5.238, 6.819], [8.979, 2.317, 5.689], [2.695, 6.333, 8.779], [6.115, 6.203, 1.743], [6.373, 6.757, 4.596], [2.06, 9.243, 9.621], [7.456, 7.926, 6.763], [9.851, 5.901, 4.306], [10.174, 3.153, 3.806], [1.237, 9.726, 1.932], [0.382, 7.223, 0.601], [5.465, 2.415, 7.548], [5.671, 2.83, 2.277], [3.133, 5.41, 1.141], [8.249, 1.148, 3.568], [7.585, 4.279, 3.916], [7.341, 0.578, 6.769], [1.922, 2.911, 1.815], [5.089, 5.611, 9.749], [3.196, 0.228, 3.634], [4.309, 0.045, 0.514], [7.438, 0.697, 9.594], [4.43, 8.963, 8.498], [7.246, 4.651, 9.569], [4.777, 10.248, 5.797], [0.275, 4.681, 1.12], [5.806, 9.81, 3.326], [8.362, 6.045, 1.017], [1.01, 8.155, 4.349], [3.898, 2.56, 9.852], [2.971, 3.627, 7.482], [4.86, 4.565, 4.133], [3.808, 7.736, 0.509], [5.884, 2.514, 4.99], [9.774, 0.559, 7.403], [8.214, 2.826, 8.11], [1.792, 6.242, 5.96], [9.578, 4.655, 6.626], [2.049, 5.765, 3.406], [8.403, 8.608, 3.928]], "Si": [[3.641, 6.229, 10.104], [6.658, 6.023, 0.135], [3.678, 9.146, 9.942], [1.097, 6.511, 4.507], [6.495, 6.714, 6.215], [8.758, 0.467, 0.271], [9.584, 1.713, 4.225], [8.59, 1.612, 7.124], [2.708, 2.547, 8.722], [9.79, 5.927, 0.312], [6.097, 3.513, 3.707], [4.497, 9.689, 4.285]], "Y": [[4.443, 6.466, 3.122], [7.95, 6.577, 3.137], [6.653, 9.102, 8.507], [3.14, 7.951, 6.841], [1.197, 5.008, 7.731], [4.853, 4.249, 6.453], [9.542, 9.005, 5.796], [3.8, 1.683, 1.768], [6.225, 2.673, 9.546]]}}, "structure_relaxed_by_dft": {"cubic_cell_side_angstrom": 10.286, "positions_angstrom": {"Al": [[1.844, 4.698, 2.012], [0.542, 2.933, 0.647], [1.505, 9.755, 3.579], [5.791, 1.297, 6.248], [8.338, 4.654, 7.984], [9.196, 4.212, 4.919], [0.787, 8.891, 0.53], [7.564, 9.926, 3.064], [0.951, 10.163, 8.297]], "O": [[4.948, 6.612, 6.696], [8.214, 9.796, 1.443], [3.873, 8.178, 4.486], [1.095, 8.865, 7.083], [1.334, 3.247, 9.375], [9.679, 5.509, 9.013], [2.2, 1.12, 8.219], [9.964, 9.863, 9.771], [6.939, 7.433, 9.652], [0.302, 0.461, 4.492], [9.469, 1.874, 0.645], [7.032, 5.253, 6.809], [8.961, 2.308, 5.684], [2.709, 6.349, 8.769], [6.111, 6.198, 1.732], [6.387, 6.764, 4.578], [2.065, 9.212, 9.609], [7.48, 7.933, 6.742], [9.856, 5.905, 4.317], [10.161, 3.154, 3.805], [1.231, 9.756, 1.913], [0.397, 7.22, 0.602], [5.451, 2.402, 7.577], [5.67, 2.805, 2.319], [3.151, 5.378, 1.11], [8.224, 1.174, 3.547], [7.582, 4.276, 3.931], [7.325, 0.574, 6.77], [1.925, 2.921, 1.81], [5.098, 5.623, 9.726], [3.18, 0.227, 3.645], [4.293, 0.014, 0.559], [7.447, 0.686, 9.591], [4.435, 8.962, 8.521], [7.248, 4.643, 9.555], [4.757, 10.237, 5.814], [0.278, 4.691, 1.105], [5.788, 9.837, 3.352], [8.349, 6.069, 0.98], [0.995, 8.159, 4.329], [3.91, 2.546, 9.873], [2.985, 3.618, 7.498], [4.863, 4.565, 4.151], [3.809, 7.72, 0.519], [5.882, 2.537, 5.037], [9.76, 0.548, 7.396], [8.211, 2.825, 8.101], [1.799, 6.242, 5.946], [9.598, 4.635, 6.619], [2.05, 5.791, 3.382], [8.386, 8.618, 3.926]], "Si": [[3.653, 6.226, 10.097], [6.651, 6.021, 0.119], [3.674, 9.133, 9.964], [1.099, 6.522, 4.496], [6.513, 6.721, 6.198], [8.762, 0.456, 0.274], [9.557, 1.718, 4.223], [8.576, 1.603, 7.114], [2.721, 2.544, 8.743], [9.79, 5.935, 0.296], [6.1, 3.51, 3.73], [4.477, 9.686, 4.297]], "Y": [[4.469, 6.458, 3.131], [7.973, 6.582, 3.123], [6.651, 9.088, 8.499], [3.153, 7.948, 6.87], [1.212, 5.002, 7.738], [4.871, 4.26, 6.48], [9.519, 9.028, 5.787], [3.801, 1.672, 1.78], [6.25, 2.662, 9.554]]}}, "run_times": ["a learned potential's quench at 7 K/ps in LAMMPS, 4 melts to a run, 4 runs (403 atoms): 3,562 to 3,605 s each on 4 vCPUs (AMD EPYC).", "a learned potential's quench of 6 small cells in LAMMPS (81 atoms): 175 s on 4 vCPUs (Intel Xeon).", "r²SCAN relaxation, 6 runs (79 to 81 atoms): 21 to 108 s each on 16 vCPUs (AMD EPYC, Intel Xeon).", "r²SCAN single point, 6 runs (79 to 81 atoms): 5 to 12 s each on 16 vCPUs (AMD EPYC).", "HSE06 single point, 6 runs (79 to 81 atoms): 11 to 25 s each on 16 vCPUs (AMD EPYC)."]}